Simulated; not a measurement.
{"property": "local vibrational modes of a defect", "host": "silicon", "formula": "Si", "defect": "B on a site of Si paired with an interstitial C", "symbol": "B_Si–C_i", "charge": "0", "space_group_of_the_host": "Fd-3m", "series": ["Local modes of B on a site of Si paired with another defect, in silicon", "Local modes of B_Si–C_i in silicon, by charge", "Local modes of B_Si–C_i(0) across hosts"], "method": "Every value is calculated by DFT, and not measured, in the plane-wave PAW program VASP 6.6.1, and is in the meta-GGA r²SCAN unless it's under another method's name. The cell has 216 sites, on the lattice of r²SCAN in our DFT code, with one mean-value k-point, a cutoff of 500 eV and the PAW files B_GW, C_GW_new and Si. Each run began with a rough one in PBEsol. The form and spin that it starts from were the lowest at this charge in HSE06, in a search of many sites, shapes and spins in our DFT code, on an earlier build, in which this charge is stable for some Fermi levels. That leaves out states whose carrier spreads into the host's bands. Such a search misses a lower form in about 4% of cases. r²SCAN relaxed that start, and moved each light atom (C#2 and B#1) by ±0.02 Å along three axes. The other force constants began as the perfect supercell's in r²SCAN, with guessed springs for new bonds. Those that a local mode needs were then calculated, by further moves along it, until at least 95% of it lay along calculated moves. That analysis is by our own code. To compare methods, r²SCAN, the screened hybrid HSE06 and the GGAs PBEsol and RPBE were each set to relax the defect in a cell of 64 sites with one k-point, and to move it there along the highest of those modes, up to three (only the highest of a degenerate set), allowing for a small change in their shape. All keep that one lattice. Each method's own would change its values. There is no dispersion term, spin–orbit coupling, temperature or zero-point expansion of the lattice.", "lab_check": "For modes of heavier atoms, r²SCAN passed a check against 45 measured lines in semiconductors, with none in an oxide. It found no mode for one. Its harmonic values of the rest were 2.0% off on average and 9% at worst, and its changes between defects in one host were 8% off, with the right sign in 269 of the 270 that were over 3%. HSE06 was about 2% off, and PBEsol and RPBE 3 to 4% too low. Over both H and heavier atoms, 45 isotope shifts were 4.6% off. Most of the measured lines were read in abstracts, reviews and tables, and no mode in a gap of the host's bands was among them.", "known_error": "In four defects in silicon, a 2×2×2 k-mesh changed the local modes in this cell by at most 1.3%. But it changed the two of H beside Pt by 6% and 25%, and H beside Ag didn't converge on it, so a defect with a deep level and a soft bond can be much further off. Harder PAW files at 950 eV changed 115 defects' modes by 0.5% on average and 7% at most. Moving every atom changed three defects' by at most 0.2%. A mode near a band's edge can count as local in one cell and not in another, and one can be missed if it's weakly localised, above all in a gap, or if it lies mostly on a displaced neighbour. Under 1,000 cm⁻¹ HSE06's values, which come from its forces, are now and then rough. ", "definitions": "A local mode here lies outside the perfect crystal's phonon bands (over 1% above their top, or in a gap and 2.5% clear of them), and has at least 30% of its kinetic energy on the light atoms and their neighbours. The defect's other atoms may have modes of their own, which are given apart, and only where they were calculated and lie over 2% above the bands. The point group is that of the atoms within about 3 Å of the defect, to 0.05 Å. Modes that it makes degenerate are given as one, at their mean, since the cell's shape and its k-points can split them, and can lower the point group too. Wavenumbers are harmonic unless they're called anharmonic, and are for each element's commonest isotope. Whether a mode shows in infrared absorption or Raman scattering isn't calculated. A light atom's force constants and own wavenumbers are with every other atom held, along its three principal axes, and aren't lines of a spectrum. Its quartiles are those of the wavenumbers among which its kinetic energy along that axis is shared once all atoms move. Inside the host's bands these are rough, since they rest mostly on the perfect crystal's force constants, and are no sharp lines. A small v is a vacancy.", "structure_in_r²SCAN": {"shape": "One B lies 0.63 Å from a 4-fold site of Si, with 1 C at 1.47 Å and 2 Si at 2.04 Å. One C lies 0.84 Å from a 4-fold site of Si, with 1 B at 1.47 Å and 2 Si at 1.87 Å. Those two atoms are 1.47 Å apart.", "point_group": "C2v", "atoms_Å": {"B#1": "0.000 0.000 0.000", "C#2": "1.474 0.005 -0.007", "Si#3": "2.151 -1.231 -1.236", "Si#4": "2.150 1.234 1.230", "Si#5": "-0.852 -1.306 1.307", "Si#6": "-0.856 1.307 -1.308"}, "largest_force_left_eV/Å": 0.004}, "electrons_in_r²SCAN": {"net_spin_μB": 1, "moments_in_the_atoms'_spheres_μB": {"C#2": 0.33}, "least_gap_within_one_spin_at_the_k_point_eV": 0.99, "energies_of_other_net_spins_above_it_unrelaxed_with_64_sites_and_one_k_point_eV": {"3 μB": 1.27}}, "top_of_the_host's_phonon_bands_in_r²SCAN": "519 cm⁻¹, from the force constants of a perfect cell of 216 sites.", "local_modes": [{"r²SCAN_wavenumber_cm⁻¹": 1161, "degeneracy": 1, "lies": "124% above the host's phonon bands", "motion": "It mainly stretches C#2–B#1.", "shares_of_its_kinetic_energy": {"B#1": 0.5, "C#2": 0.5}, "moves_for_a_longest_of_1": {"B#1": "-1.00 -0.01 0.01", "C#2": "0.96 0.00 -0.01"}, "changes_of_bonds_with_those_moves": {"B#1–C#2": 1.96, "C#2–Si#4": -0.36, "C#2–Si#3": -0.37, "B#1–Si#5": -0.44, "B#1–Si#6": -0.41}, "direction_of_B#1's_move": "1° from a ⟨100⟩ direction", "isotopes_in_r²SCAN": [{"change": "¹³C in place of ¹²C at C#2", "wavenumber_cm⁻¹": 1139, "shift_cm⁻¹": -22.4}, {"change": "¹⁰B in place of ¹¹B at B#1", "wavenumber_cm⁻¹": 1190, "shift_cm⁻¹": 28.8}], "by_method_with_64_sites_and_one_k_point_cm⁻¹": {"r²SCAN": 1163, "HSE06": 1177, "PBEsol": 1151, "RPBE": 1146}, "methods'_range_as_%_of_their_mean": 2.6}, {"r²SCAN_wavenumber_cm⁻¹": 796, "degeneracy": 1, "lies": "53% above the host's phonon bands", "shares_of_its_kinetic_energy": {"C#2": 0.8, "Si#4": 0.1, "Si#3": 0.1}, "moves_for_a_longest_of_1": {"C#2": "0.00 -0.71 -0.71", "Si#3": "-0.08 0.15 0.15", "Si#4": "0.08 0.15 0.15"}, "changes_of_bonds_with_those_moves": {"C#2–Si#4": 1.16, "C#2–Si#3": -1.16}, "direction_of_C#2's_move": "0° from a ⟨110⟩ direction", "isotopes_in_r²SCAN": [{"change": "¹³C in place of ¹²C at C#2", "wavenumber_cm⁻¹": 771, "shift_cm⁻¹": -24.8}], "by_method_with_64_sites_and_one_k_point_cm⁻¹": {"r²SCAN": 805, "HSE06": 807, "PBEsol": 807, "RPBE": 794}, "methods'_range_as_%_of_their_mean": 1.6}, {"r²SCAN_wavenumber_cm⁻¹": 679, "degeneracy": 1, "lies": "31% above the host's phonon bands", "motion": "B#1 moves to and fro between Si#5 and Si#6, lengthening one distance as it shortens the other: an asymmetric stretch.", "shares_of_its_kinetic_energy": {"B#1": 0.78, "Si#5": 0.11, "Si#6": 0.11}, "moves_for_a_longest_of_1": {"B#1": "0.01 -0.71 0.71", "C#2": "-0.01 0.04 -0.04", "Si#5": "0.08 0.15 -0.16", "Si#6": "-0.08 0.15 -0.15"}, "changes_of_bonds_with_those_moves": {"B#1–Si#5": -1.14, "B#1–Si#6": 1.14}, "direction_of_B#1's_move": "1° from a ⟨110⟩ direction", "isotopes_in_r²SCAN": [{"change": "¹⁰B in place of ¹¹B at B#1", "wavenumber_cm⁻¹": 705, "shift_cm⁻¹": 25.9}], "by_method_with_64_sites_and_one_k_point_cm⁻¹": {"r²SCAN": 670, "HSE06": 681, "PBEsol": 661, "RPBE": 671}, "methods'_range_as_%_of_their_mean": 2.9}, {"r²SCAN_wavenumber_cm⁻¹": 528, "degeneracy": 1, "lies": "2% above the host's phonon bands", "shares_of_its_kinetic_energy": {"B#1": 0.18, "C#2": 0.17, "Si#3": 0.16, "Si#4": 0.16, "Si#6": 0.05, "Si#5": 0.05}, "moves_for_a_longest_of_1": {"B#1": "-1.00 0.00 0.00", "C#2": "-0.92 0.01 0.00", "Si#3": "0.41 -0.31 -0.28", "Si#4": "0.40 0.29 0.32", "Si#5": "0.26 0.14 -0.14", "Si#6": "0.26 -0.14 0.14"}, "changes_of_bonds_with_those_moves": {"C#2–Si#4": 0.87, "C#2–Si#3": 0.88, "B#1–Si#5": -0.71, "B#1–Si#6": -0.71}, "isotopes_in_r²SCAN": [{"change": "¹³C in place of ¹²C at C#2", "wavenumber_cm⁻¹": 525, "shift_cm⁻¹": -3.0}, {"change": "¹⁰B in place of ¹¹B at B#1", "wavenumber_cm⁻¹": 533, "shift_cm⁻¹": 4.9}]}], "light_atoms_in_r²SCAN": [{"atom": "C#2", "neighbours_Å": {"B#1": 1.474, "Si#4": 1.87, "Si#3": 1.87}, "principal_axes": [{"axis": "-1.00 0.00 0.01", "force_constant_eV/Å²": 33.2, "own_wavenumber_cm⁻¹": 868, "quartiles_cm⁻¹": [380, 530, 1160]}, {"axis": "0.00 0.71 0.71", "force_constant_eV/Å²": 22.8, "own_wavenumber_cm⁻¹": 718, "quartiles_cm⁻¹": [800, 800, 800]}, {"axis": "-0.01 0.71 -0.71", "force_constant_eV/Å²": 4.57, "own_wavenumber_cm⁻¹": 322, "quartiles_cm⁻¹": [290, 320, 350]}]}, {"atom": "B#1", "neighbours_Å": {"C#2": 1.474, "Si#5": 2.035, "Si#6": 2.038}, "principal_axes": [{"axis": "-1.00 -0.01 0.01", "force_constant_eV/Å²": 30.8, "own_wavenumber_cm⁻¹": 872, "quartiles_cm⁻¹": [430, 1160, 1160]}, {"axis": "-0.02 0.71 -0.71", "force_constant_eV/Å²": 15.1, "own_wavenumber_cm⁻¹": 610, "quartiles_cm⁻¹": [680, 680, 680]}, {"axis": "0.00 0.71 0.71", "force_constant_eV/Å²": 6.36, "own_wavenumber_cm⁻¹": 396, "quartiles_cm⁻¹": [370, 400, 430]}]}], "bonds_by_method_with_64_sites_and_one_k_point_Å": {"B#1–C#2": {"r²SCAN": 1.473, "HSE06": 1.472, "PBEsol": 1.474, "RPBE": 1.478}}, "host_crystal": {"primitive_cell_Å": ["0.0000 2.7221 -2.7221", "-2.7221 -2.7221 0.0000", "0.0000 2.7221 2.7221"], "supercell_matrices": {"216 sites": [[-3, -6, -3], [-3, 0, 3], [-3, 0, -3]], "64 sites": [[-2, -4, -2], [-2, 0, 2], [-2, 0, -2]]}}, "run_times": ["r²SCAN relaxation, force constants and local modes, in VASP, in the main cell (217 atoms): 13,741 s on 32 vCPUs (Intel Xeon).", "r²SCAN relaxation and displacements, in VASP, in the small cell (65 atoms): 433 s on 16 vCPUs (AMD EPYC).", "HSE06 relaxation and displacements, in VASP, in the small cell (65 atoms): 994 s on 32 vCPUs (AMD EPYC).", "PBEsol relaxation and displacements, in VASP, in the small cell (65 atoms): 300 s on 16 vCPUs (AMD EPYC).", "RPBE relaxation and displacements, in VASP, in the small cell (65 atoms): 268 s on 16 vCPUs (AMD EPYC).", "r²SCAN single point at another spin, in VASP, in the small cell (65 atoms): 47 s on 16 vCPUs (AMD EPYC)."]}